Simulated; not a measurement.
{"formula": "CoSb2Se4", "space_group": "C2/m", "property": "effective masses", "method": {"name": "r²SCAN+rVV10 without spin–orbit coupling or phonons, as the bare bands' conductivity masses, averaged over each edge's carriers at 300 K", "program": "The DFT code and BoltzTraP2 26.3.1"}, "notes": ["The layers lie in the ab plane.", "A carrier's mass is the harmonic mean over directions.", "The distance to the next band is the least at one k-point, among the states within 0.1 eV of the edge.", "The moments are held in their order, which a real crystal may have lost at 300 K. Another order, even of nearly the same energy, can halve or double a heavy mass.", "The remaining notes are on the crystal's structure and ground state.", "Without a U, the gap in r²SCAN+rVV10 of a compound with moments on an open d shell can be several times too narrow.", "r²SCAN+rVV10 can choose the wrong magnetic order, or give one to a crystal that really has none."], "caution": "Some of these results are doubtful; see the notes after them.", "structure": {"cell": {"a": 12.669, "b": 3.943, "c": 15.395, "beta": 114.13}, "sites": [["Co", "2a", 0, 0, 0], ["Co", "2d", 0, 0.5, 0.5], ["Sb", "4i", 0.1467, 0, 0.3747], ["Sb", "4i", 0.223, 0, 0.8672], ["Se", "4i", 0.1494, 0, 0.1662], ["Se", "4i", 0.1489, 0, 0.547], ["Se", "4i", 0.3874, 0, 0.0403], ["Se", "4i", 0.4853, 0, 0.3283]], "relaxed_in": "r²SCAN+rVV10", "starting_structure": "a guess, made by putting other elements into another crystal's structure, and relaxing or resizing it with learned potentials"}, "values": {"electron_mass_mₑ": 16, "electron_masses_by_direction_mₑ": {"along b": 9.1, "at 14° from [101]": 20, "along [10−1]": 31}, "electron_mass_within_layers_mₑ": 13, "electron_density_of_states_mass_mₑ": 6.9, "effective_density_of_conduction_states_at_300_K_per_cm3": 4.5e+20, "distance_to_the_next_conduction_band_of_its_spin_eV": 0.13, "hole_mass_mₑ": 0.62, "hole_masses_by_direction_mₑ": {"along b": 0.38, "along a": 0.52, "normal to the ab plane": 3.4}, "hole_mass_within_layers_mₑ": 0.44, "hole_density_of_states_mass_mₑ": 1.1, "effective_density_of_valence_states_at_300_K_per_cm3": 3e+19, "distance_to_the_next_valence_band_of_its_spin_eV": 0.25}, "ground_state": {"method": "r²SCAN+rVV10", "program": "dft", "energy_above_hull_meV_per_atom": 59, "magnetic_order": "antiferromagnetic"}, "notes_on_the_results": {"notes": ["The gap of these bands, 0.46 eV, is well under HSE06's, 1.27, but HSE06 can overstate the gaps of such compounds, so either may be the nearer.", "The real crystal may be a metal, without these band edges.", "The magnetic cell is twice as large as the crystal's primitive cell. That folds the bands, so the next band can be the same one, brought from another wavevector."], "on_the_method": {"known_error": "We have no test on magnets or on bands as narrow as its electrons', whose masses depend strongly on the functional, and whose real carriers often hop as small polarons."}}, "run_times": {"this_property": ["r²SCAN+rVV10 single point with band energies, 6 runs (28 atoms, 60 k-points, spin-polarised): from 59 s (bands at 28 k-points) to 4.9 min (bands at 320 k-points) on 16 vCPUs (AMD EPYC), summing to 20 min.", "BoltzTraP2, band interpolation and Boltzmann transport (28 atoms, 14 bands, 646 irreducible k-points): 19 s on 4 vCPUs (Intel Xeon).", "Together these used 5.4 vCPU-hours."]}}